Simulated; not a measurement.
{"series": "Wet etching by H₂O₂ with HCl, as an oxidant, with 3 further water molecules: Ge–H, with H or SiH₃ on the centre", "what_changes": "the number of SiH₃ groups on the centre", "about": "These values are gathered from the members' own records, and the series may have further members that aren't given here. A pair of members is compared in the methods that have both. The methods disagree on it if two put it in opposite orders, each by more than any stated margin, and it's otherwise too close to tell if one is within that margin. Signs are counted likewise. A percentage is null where the mean size is within the margin. Agreement between methods doesn't show that they're right.", "quantities": [{"quantity": "the free-energy barrier at 25 °C, in kJ/mol, as the largest rise from the separate reactants, their complex or an intermediate", "methods_and_checks": ["Each cluster is a free molecule, whose name gives the bond that breaks after a dash, or as atoms 1 and 2 of its SMILES, and one step's rate isn't a film's etch rate. The functionals' values are def2-TZVPD single points by PySCF 2.15.1, in SMD water unless another continuum is named, on B3LYP-D4's structures, which a learned potential proposed, and with B3LYP-D4's vibrations. Any CCSD(T) is Psi4 1.11's DLPNO, with MP2's correction to the basis limit and ωB97M-V's solvation. The separate reactants are the cluster alone, and the etchant with its waters, each at 1 mol/L but for water, which is pure. Every method's barrier is along the path whose top is the lowest found by ωB97M-V, though it may start from a minimum beside that path, and every method's highest free energy is on that same path, which needn't be the lowest by the other methods. These calculations missed their check against measurements. ωB97M-V's barriers are 13 kJ/mol (17%) off on average for molecules in water, and order 49 of 53 clearly different pairs rightly, but its differences are about as far off as the measured ones are large. Against films' etch rates it's 27 kJ/mol (30%) off for Si, Ge and their compounds, and 44 (54%) too low for metals' oxides. It orders only 24 of 35 clear pairs of films rightly, and wrongly makes nitride faster than silica in dilute HF, and Ge slower than Si in H₂O₂.", "In our oxidations by peroxides, ωB97M-V is on average 14 kJ/mol (about 12% of the barrier) above CCSD(T) at 100 highest saddles whose O–O is over 1.7 Å, by up to 49, but on average level with it at 292 shorter ones. So a barrier with a long O–O is probably too high, and its choice between two mechanisms with unlike O–O lengths is unreliable.", "The products' complex is the lowest oxidised form that was found, which may lie further steps beyond the last saddle.", "The etchant's parts start together, and the cost of bringing them together from a dilute bath is left out."], "members": [{"member": "GeH₃–H", "note": "Oxidation in one step. Its zero leaves out the coming together of Cl⁻, H₃O⁺ and H₂O₂ from a dilute bath, whose free energy is +42 kJ/mol by ωB97M-V at 1 mol/L, from three waters round each. Its record lists a doubt.", "ωB97M-V": 133.0, "PBE0-D3(BJ)": 109.4, "r²SCAN-D4": 77.5, "LC-ωPBE-D3(BJ)": 153.7, "CCSD(T)": 120.5, "ωB97M-V in C-PCM": 135.0}, {"member": "GeH₂(SiH₃)–H", "note": "Oxidation in one step. Its zero leaves out the coming together of Cl⁻, H₃O⁺ and H₂O₂ from a dilute bath, whose free energy is +42 kJ/mol by ωB97M-V at 1 mol/L, from three waters round each. Its record lists a doubt.", "ωB97M-V": 129.7, "PBE0-D3(BJ)": 106.3, "r²SCAN-D4": 75.1, "LC-ωPBE-D3(BJ)": 149.8, "ωB97M-V in C-PCM": 132.7}, {"member": "GeH(SiH₃)₂–H", "note": "Oxidation in one step. Its zero leaves out the coming together of Cl⁻, H₃O⁺ and H₂O₂ from a dilute bath, whose free energy is +42 kJ/mol by ωB97M-V at 1 mol/L, from three waters round each. Its record lists a doubt.", "ωB97M-V": 129.6, "PBE0-D3(BJ)": 107.3, "r²SCAN-D4": 75.9, "LC-ωPBE-D3(BJ)": 149.6, "ωB97M-V in C-PCM": 131.8}, {"member": "Ge(SiH₃)₃–H", "note": "Oxidation in one step. Its zero leaves out the coming together of Cl⁻, H₃O⁺ and H₂O₂ from a dilute bath, whose free energy is +42 kJ/mol by ωB97M-V at 1 mol/L, from three waters round each.", "ωB97M-V": 125.2, "PBE0-D3(BJ)": 105.1, "r²SCAN-D4": 75.3, "LC-ωPBE-D3(BJ)": 144.7, "ωB97M-V in C-PCM": 125.7}], "agreement": {"margin": 4.0, "all methods": {"on_each_member's_sign": {"agree": 4, "disagree": 0}, "on_each_pair's_order": {"agree": 0, "disagree": 0, "too_close_to_tell": 6}}, "PBE0-D3(BJ) against ωB97M-V": {"on_each_member's_sign": {"agree": 4, "disagree": 0}, "on_each_pair's_order": {"agree": 1, "disagree": 0, "too_close_to_tell": 5}, "mean_difference": -22.3, "mean_absolute_difference_as_percent_of_the_mean_size": 17.3, "mean_absolute_difference_in_changes_between_members_as_percent_of_their_mean_size": null}, "r²SCAN-D4 against ωB97M-V": {"on_each_member's_sign": {"agree": 4, "disagree": 0}, "on_each_pair's_order": {"agree": 0, "disagree": 0, "too_close_to_tell": 6}, "mean_difference": -53.4, "mean_absolute_difference_as_percent_of_the_mean_size": 41.3, "mean_absolute_difference_in_changes_between_members_as_percent_of_their_mean_size": null}, "LC-ωPBE-D3(BJ) against ωB97M-V": {"on_each_member's_sign": {"agree": 4, "disagree": 0}, "on_each_pair's_order": {"agree": 3, "disagree": 0, "too_close_to_tell": 3}, "mean_difference": 20.1, "mean_absolute_difference_as_percent_of_the_mean_size": 15.5, "mean_absolute_difference_in_changes_between_members_as_percent_of_their_mean_size": null}, "ωB97M-V in C-PCM against ωB97M-V": {"on_each_member's_sign": {"agree": 4, "disagree": 0}, "on_each_pair's_order": {"agree": 3, "disagree": 0, "too_close_to_tell": 3}, "mean_difference": 1.93, "mean_absolute_difference_as_percent_of_the_mean_size": 1.5, "mean_absolute_difference_in_changes_between_members_as_percent_of_their_mean_size": null}}}, {"quantity": "the path's highest free energy above the separate reactants at 25 °C, in kJ/mol", "methods_and_checks": ["Each cluster is a free molecule, whose name gives the bond that breaks after a dash, or as atoms 1 and 2 of its SMILES, and one step's rate isn't a film's etch rate. The functionals' values are def2-TZVPD single points by PySCF 2.15.1, in SMD water unless another continuum is named, on B3LYP-D4's structures, which a learned potential proposed, and with B3LYP-D4's vibrations. Any CCSD(T) is Psi4 1.11's DLPNO, with MP2's correction to the basis limit and ωB97M-V's solvation. The separate reactants are the cluster alone, and the etchant with its waters, each at 1 mol/L but for water, which is pure. Every method's barrier is along the path whose top is the lowest found by ωB97M-V, though it may start from a minimum beside that path, and every method's highest free energy is on that same path, which needn't be the lowest by the other methods. These calculations missed their check against measurements. ωB97M-V's barriers are 13 kJ/mol (17%) off on average for molecules in water, and order 49 of 53 clearly different pairs rightly, but its differences are about as far off as the measured ones are large. Against films' etch rates it's 27 kJ/mol (30%) off for Si, Ge and their compounds, and 44 (54%) too low for metals' oxides. It orders only 24 of 35 clear pairs of films rightly, and wrongly makes nitride faster than silica in dilute HF, and Ge slower than Si in H₂O₂.", "In our oxidations by peroxides, ωB97M-V is on average 14 kJ/mol (about 12% of the barrier) above CCSD(T) at 100 highest saddles whose O–O is over 1.7 Å, by up to 49, but on average level with it at 292 shorter ones. So a barrier with a long O–O is probably too high, and its choice between two mechanisms with unlike O–O lengths is unreliable.", "The products' complex is the lowest oxidised form that was found, which may lie further steps beyond the last saddle.", "The etchant's parts start together, and the cost of bringing them together from a dilute bath is left out."], "members": [{"member": "GeH₃–H", "ωB97M-V": 133.0, "PBE0-D3(BJ)": 109.4, "r²SCAN-D4": 77.5, "LC-ωPBE-D3(BJ)": 153.7, "CCSD(T)": 120.5, "ωB97M-V in C-PCM": 135.0}, {"member": "GeH₂(SiH₃)–H", "ωB97M-V": 129.7, "PBE0-D3(BJ)": 106.3, "r²SCAN-D4": 75.1, "LC-ωPBE-D3(BJ)": 149.8, "ωB97M-V in C-PCM": 132.7}, {"member": "GeH(SiH₃)₂–H", "ωB97M-V": 129.6, "PBE0-D3(BJ)": 107.3, "r²SCAN-D4": 75.9, "LC-ωPBE-D3(BJ)": 149.6, "ωB97M-V in C-PCM": 131.8}, {"member": "Ge(SiH₃)₃–H", "ωB97M-V": 125.2, "PBE0-D3(BJ)": 105.1, "r²SCAN-D4": 75.3, "LC-ωPBE-D3(BJ)": 144.7, "ωB97M-V in C-PCM": 125.7}], "agreement": {"margin": 4.0, "all methods": {"on_each_member's_sign": {"agree": 4, "disagree": 0}, "on_each_pair's_order": {"agree": 0, "disagree": 0, "too_close_to_tell": 6}}, "PBE0-D3(BJ) against ωB97M-V": {"on_each_member's_sign": {"agree": 4, "disagree": 0}, "on_each_pair's_order": {"agree": 1, "disagree": 0, "too_close_to_tell": 5}, "mean_difference": -22.3, "mean_absolute_difference_as_percent_of_the_mean_size": 17.3, "mean_absolute_difference_in_changes_between_members_as_percent_of_their_mean_size": null}, "r²SCAN-D4 against ωB97M-V": {"on_each_member's_sign": {"agree": 4, "disagree": 0}, "on_each_pair's_order": {"agree": 0, "disagree": 0, "too_close_to_tell": 6}, "mean_difference": -53.4, "mean_absolute_difference_as_percent_of_the_mean_size": 41.3, "mean_absolute_difference_in_changes_between_members_as_percent_of_their_mean_size": null}, "LC-ωPBE-D3(BJ) against ωB97M-V": {"on_each_member's_sign": {"agree": 4, "disagree": 0}, "on_each_pair's_order": {"agree": 3, "disagree": 0, "too_close_to_tell": 3}, "mean_difference": 20.1, "mean_absolute_difference_as_percent_of_the_mean_size": 15.5, "mean_absolute_difference_in_changes_between_members_as_percent_of_their_mean_size": null}, "ωB97M-V in C-PCM against ωB97M-V": {"on_each_member's_sign": {"agree": 4, "disagree": 0}, "on_each_pair's_order": {"agree": 3, "disagree": 0, "too_close_to_tell": 3}, "mean_difference": 1.93, "mean_absolute_difference_as_percent_of_the_mean_size": 1.5, "mean_absolute_difference_in_changes_between_members_as_percent_of_their_mean_size": null}}}]}